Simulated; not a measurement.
{"film": "amorphous In–Ga–Zn oxide (In:Ga:Zn = 4:1:1)", "defect": "an oxygen vacancy", "series": "Oxygen vacancies in amorphous In–Ga–Zn oxide (In:Ga:Zn = 4:1:1), from site to site", "method": "Plane-wave PAW DFT in our DFT code, at the one k-point (¼, ¼, ¼) and at the film's own fixed lattice. r²SCAN found the structures, with the middle of a smooth cutoff at 330 eV in the searches and then at 540 eV. HSE06, DD-PBE0 and HISS are single points at those structures, at 510 eV. DD-PBE0 has 1/ε∞ = 0.257 of exact exchange, by the film's calculated ε∞, and HISS is a double range-separated hybrid. An even number of electrons was relaxed without spin, and then tested for a lower magnetic state in r²SCAN, but in the hybrids only at saddles with a narrow gap. \"HSE06, relaxed\" is no single point, but has each structure converged again in HSE06. At each charge DFT relaxed starting structures about the site, and for a full shell that stayed there a learned potential proposed more. The lowest form at the site was taken, which needn't be the lowest in the cell. Where hops were searched, it then settled, step by step, into any lower minimum that it reaches with its electrons kept, either over less than 0.2 eV or, if that minimum is no hop away, by a way no higher than its lowest hop. Values are for the settled form unless they say otherwise. A vacancy lies at that O site of the perfect film which is left over when all O are matched to those by the least movement, so it can move while trapped electrons stay on some of the same metals. An ionised one often settles at another site, and its main level then includes that move. Annealing, which wasn't done, would let an ionised one find lower sites and the glass close up further about it, and so raise its levels. A hop moves an O or H by over 1.5 Å to another site, or changes what an H is bonded to. It keeps any trapped electrons at every minimum and saddle on its way, and in r²SCAN has a barrier back of at least 0.15 eV. Its barrier is r²SCAN's highest saddle over the start, with no zero-point energy or correction for images. Where it has several, those within 0.1 eV of that one were tested too, and some lower ones, as where its prefactor is large. Its rate adds the waiting time over any of them that lengthens the wait by a quarter or more in some method. An untested one may still be the slowest. A rate is along that one way, and counts no time in any minimum but the start. A hop's end may fall further. A single hop may be undone, so these aren't the activation energies of diffusion. Climbing-image nudged elastic bands (NEBs) ran towards the likeliest neighbouring minima. A saddle was sought at each hump, and any that converged was relaxed down both sides, until saddles, or NEBs with no hump, joined the two ends, or a few rounds had run. The lowest hops found are given, with each sort of end in turn. Rates are from harmonic transition-state theory with quantum modes and no thermal expansion, times Skodje and Truhlar's tunnelling factor for a parabolic barrier. A prefactor is one saddle's rate divided by exp(−barrier/kT), so it includes the zero-point energy, which the barrier leaves out. Every method's rate has r²SCAN's prefactor, in which any other mode within 15 cm⁻¹ of zero counts as 15. The modes are the whole cell's, at the lower cutoff. Structures and charges are r²SCAN's. In, Ga and Zn count as bonded to O within 2.65, 2.35 and 2.5 Å, and to H within 2.45, 2.2 and 2.25. A bond to O is broken or made if it passes that by 0.15 Å on both sides. Coordinates are in Å from the O, the vacant site, the H or the middle of two H.", "film's_making": "The film is modelled by 7 cubic, periodic and stoichiometric cells of 174 atoms, with no surface and no hydrogen of their own. A learned potential cooled each from a melt, at 10 K/ps from 1,900 to 700 K, at no pressure. 1 more of this film's cells was dropped for beginning to crystallise. r²SCAN relaxed the cells to zero pressure, though a cube keeps a shear stress of about 1 GPa, and aged them: it put a vacancy (neutral, and +2) or a proton at each O, or a hydride beside each metal atom, relaxed, undid that and relaxed again, and kept any form that was over 0.04 eV lower with no O–O or metal–metal bond. A wider search can still find lower ones. A sputtered or ALD film isn't made so, and its structure may differ.", "known_errors": "At 34 sites r²SCAN's search was repeated with twice the effort and another seed. Of their 50 lowest barriers, 37 stayed within 0.05 eV. The rest moved by a median of 24%, and three several-fold, mostly as the defect began in another form. At the full cutoff and with opposite finite differences, 12 hops' r²SCAN prefactors moved by 0.08 of a decade (root mean square; 20%), but the harmonic approximation itself wasn't tested. Converged again in cells eight times as large, in r²SCAN at the lower cutoff, 61 barriers moved by 0.10 eV (root mean square; 12% of their mean), and most where the defect rearranges the film widely. Nine more had saddles whose filled level lay over r²SCAN's conduction edge or within 0.3 eV of it, and at least four of those ionised. Even with their electrons kept at the defect, the nine fell by 25% on average (17% in HSE06 at those structures), and two by over 75%. At the same structures, 31 r²SCAN barriers differed in VASP by 0.05 eV (root mean square; 6%). Against the RPA at the same structures, 36 barriers of defects with H were on average 12% lower in r²SCAN, and 7 to 8% in HSE06 and DD-PBE0, while HISS's scattered by 12%. For 24 of bare vacancies, the root mean square difference was 5% in HSE06 and DD-PBE0, 10% in r²SCAN and 14% in HISS. ", "lab_check": "We found no measured barrier or rate that is known to be this defect's, so these values are unchecked. Models of films' anneals and transistors' drift that were built on like calculations have missed their tests against measurements.", "cell": {"atoms": "In48 Ga12 Zn12 O102", "side_Å": 13.17, "film's_density_g/cm³": 6.37}, "site": "cell 6, site 173 (In2Ga), an O that was chosen at random, apart from its cell's others, but its defect then led to a lower form of the cell, in which it needn't be a typical one", "charges": [{"charge": "+2", "start": {"vacant_O_site_in_the_perfect_film": {"its_metals_(and_how_many_O_each_has)": "Ga at 1.85 Å (4 O), In at 2.04 Å (6 O), In at 2.15 Å (5 O)", "Bader_charge_e": -1.3, "electron's_potential_energy_over_the_mean_at_O_eV": 0.38}}, "search": "11 relaxations at neighbouring places, 16 NEBs and 20 saddles", "hops": [{"hop": "the vacancy moves", "saddles_on_the_way": 1, "film's_change": {"furthest_move": "O by 2.67 Å", "move_over_0.5_Å": "6 O, 1 Zn and 1 In", "bonds_broken": "5 In–O and 2 Zn–O", "bonds_made": "5 In–O, 1 Ga–O and 2 Zn–O"}, "saddle": {"its_unstable_mode_moves_most": "O", "moving_O's_metals": "Zn at 1.85 Å (4 O), In at 2.04 Å (5 O)", "atoms_within_3.5_Å_of_the_moving_O_xyz": "O 0.00 0.00 0.00; Zn 1.62 -0.89 -0.07; In -1.17 0.88 -1.42; O -1.07 2.63 -0.21; Zn 0.86 2.82 -0.10; O -0.24 -0.16 -2.95; O -0.95 -1.61 2.37; Ga -1.90 2.42 1.40; O 3.24 -0.13 1.08; O -2.83 0.92 1.71; In -1.99 -2.67 0.88; O 2.10 -2.72 0.33", "imaginary_wavenumber_cm⁻¹": 134}, "end": {"metals_about_the_emptied_site": "In2Ga"}, "end_over_the_start_eV": {"r²SCAN": -1.02, "HSE06": -1.14, "DD-PBE0": -1.15, "HISS": -1.3, "HSE06, relaxed": -1.14}, "barrier_eV": {"r²SCAN": 0.61, "HSE06": 0.63, "DD-PBE0": 0.63, "HISS": 0.62, "HSE06, relaxed": 0.63}, "barrier's_range_across_methods": {"eV": 0.02, "percent_of_their_mean": 4}, "zero-point_change_eV": 0.0, "rates": {"100 °C": {"prefactor_THz": 2.7, "log10_of_the_rate_per_second": {"r²SCAN": 4.2, "HSE06": 4.0, "DD-PBE0": 4.0, "HISS": 4.0, "HSE06, relaxed": 3.9}, "range_in_decades": 0.3}, "250 °C": {"prefactor_THz": 2.9, "log10_of_the_rate_per_second": {"r²SCAN": 6.6, "HSE06": 6.4, "DD-PBE0": 6.4, "HISS": 6.5, "HSE06, relaxed": 6.4}, "range_in_decades": 0.2}, "400 °C": {"prefactor_THz": 3.0, "log10_of_the_rate_per_second": {"r²SCAN": 7.9, "HSE06": 7.8, "DD-PBE0": 7.8, "HISS": 7.8, "HSE06, relaxed": 7.8}, "range_in_decades": 0.2}}}, {"hop": "the vacancy moves", "saddles_on_the_way": 2, "at_the_highest": "a rearrangement on the way", "film's_change": {"furthest_move": "O by 2.56 Å", "move_over_0.5_Å": "8 O, 3 In, 1 Ga and 2 Zn", "bonds_broken": "5 In–O, 2 Ga–O and 1 Zn–O", "bonds_made": "4 In–O, 2 Ga–O and 1 Zn–O"}, "saddle": {"its_unstable_mode_moves_most": "O", "moving_O's_metals": "Ga at 1.84 Å (4 O), In at 2.02 Å (5 O)", "atoms_within_3.5_Å_of_the_moving_O_xyz": "O 0.00 0.00 0.00; Ga 0.99 0.18 -1.54; In -0.20 -0.42 1.97; O -0.65 0.26 -2.51; In -1.50 -1.53 -1.70; In 0.47 2.77 -0.12; O 1.65 1.88 -1.57; O -2.25 0.56 1.98; O 0.93 -2.24 1.94; O 2.46 -0.85 -1.83; O -1.36 2.71 -1.12; O -1.71 -2.96 -0.19; O 0.96 0.71 3.28", "imaginary_wavenumber_cm⁻¹": 148}, "end": {"metals_about_the_emptied_site": "In3"}, "end_over_the_start_eV": {"r²SCAN": 0.32, "HSE06": 0.37, "DD-PBE0": 0.39, "HISS": 0.44, "HSE06, relaxed": 0.38}, "barrier_eV": {"r²SCAN": 0.65, "HSE06": 0.76, "DD-PBE0": 0.78, "HISS": 0.94, "HSE06, relaxed": 0.74}, "barrier's_range_across_methods": {"eV": 0.29, "percent_of_their_mean": 37}, "zero-point_change_eV": -0.07, "rates": {"100 °C": {"prefactor_THz": 240.0, "log10_of_the_rate_per_second": {"r²SCAN": 5.5, "HSE06": 4.2, "DD-PBE0": 3.8, "HISS": 1.7, "HSE06, relaxed": 4.3}, "range_in_decades": 3.9}, "250 °C": {"prefactor_THz": 190.0, "log10_of_the_rate_per_second": {"r²SCAN": 8.0, "HSE06": 7.0, "DD-PBE0": 6.8, "HISS": 5.2, "HSE06, relaxed": 7.1}, "range_in_decades": 2.8}, "400 °C": {"prefactor_THz": 170.0, "log10_of_the_rate_per_second": {"r²SCAN": 9.3, "HSE06": 8.6, "DD-PBE0": 8.4, "HISS": 7.2, "HSE06, relaxed": 8.7}, "range_in_decades": 2.1}}}, {"hop": "the vacancy moves", "saddles_on_the_way": 1, "film's_change": {"furthest_move": "O by 1.84 Å", "move_over_0.5_Å": "2 O", "bonds_broken": "2 In–O", "bonds_made": "1 In–O"}, "saddle": {"its_unstable_mode_moves_most": "O", "moving_O's_metals": "Ga at 1.79 Å (4 O), In at 2.13 Å (6 O)", "atoms_within_3.5_Å_of_the_moving_O_xyz": "O 0.00 0.00 0.00; Ga 1.50 0.22 -0.95; In -1.19 -1.68 -0.57; O -0.86 -2.17 1.55; O 0.42 -2.01 -2.01; In -0.03 -0.63 2.85; O -0.94 2.77 -0.28; O 2.14 1.94 -0.70; O 3.05 -0.74 -0.84; O -3.18 -1.03 0.08; In -1.36 2.16 -2.18; O 1.54 0.33 -3.00; In 1.04 3.24 0.42; O -2.13 -1.06 -2.54", "imaginary_wavenumber_cm⁻¹": 103}, "end": {"metals_about_the_emptied_site": "In3Ga"}, "end_over_the_start_eV": {"r²SCAN": 0.79, "HSE06": 1.01, "DD-PBE0": 1.03, "HISS": 1.4, "HSE06, relaxed": 0.98}, "barrier_eV": {"r²SCAN": 0.95, "HSE06": 1.1, "DD-PBE0": 1.12, "HISS": 1.39, "HSE06, relaxed": 1.1}, "barrier's_range_across_methods": {"eV": 0.44, "percent_of_their_mean": 39}, "zero-point_change_eV": -0.06, "rates": {"100 °C": {"prefactor_THz": 69.0, "log10_of_the_rate_per_second": {"r²SCAN": 1.0, "HSE06": -1.1, "DD-PBE0": -1.3, "HISS": -4.9, "HSE06, relaxed": -1.0}, "range_in_decades": 5.9}, "250 °C": {"prefactor_THz": 54.0, "log10_of_the_rate_per_second": {"r²SCAN": 4.6, "HSE06": 3.1, "DD-PBE0": 2.9, "HISS": 0.3, "HSE06, relaxed": 3.1}, "range_in_decades": 4.2}, "400 °C": {"prefactor_THz": 48.0, "log10_of_the_rate_per_second": {"r²SCAN": 6.6, "HSE06": 5.4, "DD-PBE0": 5.3, "HISS": 3.3, "HSE06, relaxed": 5.5}, "range_in_decades": 3.3}}, "notes": ["In HISS there is little or no barrier back, so the end wouldn't last."]}]}, {"charge": "0", "start": {"vacant_O_site_in_the_perfect_film": {"its_metals_(and_how_many_O_each_has)": "Ga at 1.85 Å (4 O), In at 2.04 Å (6 O), In at 2.15 Å (5 O)", "Bader_charge_e": -1.3, "electron's_potential_energy_over_the_mean_at_O_eV": 0.38}, "trapped_electrons": {"of_the_highest_filled_level": "In with 4 O has 25% (and gains 0.82 e), In with 4 O has 12% (and gains 0.32 e)", "closest_of_those_metals": "In–In at 2.94 Å, against 3.84 in the perfect film"}}, "search": "12 relaxations at neighbouring places, 13 NEBs and 19 saddles", "ionising": "It can give electrons to the conduction band. In r²SCAN the lowest such way found has its top 0.48 eV over the start. That is only an upper bound, and has no rate, since the band lies well over its true edge at this k-point. That way is lower than any hop that was found at this charge, so in r²SCAN it would probably ionise first.", "hops": [{"hop": "the vacancy moves", "saddles_on_the_way": 2, "film's_change": {"furthest_move": "O by 2.36 Å", "move_over_0.5_Å": "2 O, 2 In and 2 Ga", "bonds_broken": "2 In–O and 1 Ga–O", "bonds_made": "3 In–O and 2 Ga–O"}, "saddle": {"its_unstable_mode_moves_most": "In", "moving_O's_metals": "Ga at 2.06 Å (4 O), In at 2.19 Å (6 O), In at 2.21 Å (5 O), In at 2.30 Å (4 O)", "atoms_within_3.5_Å_of_the_moving_O_xyz": "O 0.00 0.00 0.00; Ga 0.99 1.35 -1.19; In -1.47 -0.40 -1.57; In 0.43 -2.10 0.57; In 0.16 1.18 1.96; O 1.16 -0.77 2.33; O -0.60 1.62 -2.11; O 0.21 -0.74 -2.92; O 2.61 0.57 -1.57; O 2.32 -2.33 -0.23; O -2.49 -2.14 -0.99; O -3.37 0.27 -0.68; O -0.10 -3.22 -1.32", "imaginary_wavenumber_cm⁻¹": 95}, "end": {"trapped_electrons": {"of_the_highest_filled_level": "In with 5 O has 18% (and gains 0.55 e), In with 5 O has 17% (and gains 0.46 e)", "closest_of_those_metals": "In–In at 2.94 Å, against 3.64 in the perfect film"}, "metals_about_the_emptied_site": "In3"}, "end_over_the_start_eV": {"r²SCAN": 0.24, "HSE06": 0.55, "DD-PBE0": 0.58, "HISS": 0.98, "HSE06, relaxed": 0.49}, "barrier_eV": {"r²SCAN": 0.74, "HSE06": 1.19, "DD-PBE0": 1.29, "HISS": 1.9, "HSE06, relaxed": 1.19}, "barrier's_range_across_methods": {"eV": 1.16, "percent_of_their_mean": 92}, "zero-point_change_eV": -0.16, "rates": {"100 °C": {"prefactor_THz": 22000.0, "log10_of_the_rate_per_second": {"DD-PBE0": -1.1}}, "250 °C": {"prefactor_THz": 12000.0, "log10_of_the_rate_per_second": {"DD-PBE0": 3.6}}, "400 °C": {"prefactor_THz": 9000.0, "log10_of_the_rate_per_second": {"DD-PBE0": 6.3}}}, "notes": ["At the saddle, in r²SCAN, HSE06, HISS and relaxed HSE06, the highest filled level lies over the conduction edge or within 0.3 eV of it, so in a larger cell the band may take its electrons.", "At the saddle, the program warns of gap_may_close in relaxed HSE06.", "At the end, in r²SCAN, the highest filled level lies over the conduction edge or within 0.3 eV of it, so in a larger cell the band may take its electrons.", "Its prefactor is unusually large, as the modes are much softer at the saddle. The harmonic rate may be too high, or another of its saddles may limit it."]}]}], "note_on_the_runs": "A run of rough relaxations has up to four, with the time of all and the steps of the longest.", "run_times": ["rough r²SCAN relaxations of a search, in our DFT code, 6 runs (173 atoms): 266 to 558 s each on 8 vCPUs (AMD EPYC).", "rough r²SCAN bands, with their saddles and descents, in our DFT code, 29 runs (173 atoms): 178 to 2,030 s each on 8 vCPUs (AMD EPYC, Intel Xeon).", "r²SCAN saddle search and single point, in our DFT code, 5 runs (173 atoms): 354 to 1,300 s each on 8 vCPUs (AMD EPYC, Intel Xeon).", "single points in HSE06, DD-PBE0, HISS, with the search for lower states, in our DFT code, 6 runs (173 atoms): 42 to 58 s each on one H200.", "HSE06 saddle search and single point, in our DFT code, 3 runs (173 atoms): 31 to 52 s each on one H200.", "r²SCAN relaxation and single point, in our DFT code, 4 runs (173 atoms): 254 to 602 s each on 8 vCPUs (AMD EPYC, Intel Xeon).", "HSE06 relaxation and single point, in our DFT code, 3 runs (173 atoms): 21 to 26 s each on one H200.", "the whole cell's rough r²SCAN force constants, by finite differences, in our DFT code, 4 runs (173 atoms): 189 to 255 s each on one H200.", "single points in HSE06, DD-PBE0, HISS, with the search for lower states, in our DFT code, 2 runs (173 atoms): 41 to 147 s each on one H100.", "HSE06 saddle search and single point, in our DFT code (173 atoms): 38 s on one H100.", "HSE06 relaxation and single point, in our DFT code (173 atoms): 24 s on one H100.", "the whole cell's rough r²SCAN force constants, by finite differences, in our DFT code, 4 runs (173 atoms): 197 to 278 s each on one H100.", "single points in r²SCAN, HSE06, DD-PBE0, HISS, with the search for lower states, in our DFT code, 5 runs (173 atoms): 42 to 154 s each on one H100."]}